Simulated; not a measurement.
{"material": "R3m CsGeI₃(11-20) on P-4m2 InGaSb₂(001) [zincblende (100)]", "family": "junctions of semiconductors and insulators", "design": {"substrate": "InGaSb2", "film": "CsGeI3", "fit": 1}, "method": "One abrupt interface between two stoichiometric slabs in vacuum, at 0 K, with the film strained to the substrate. Indices are on the axes of each space group's standard setting. Each crystal was relaxed beforehand in r²SCAN+rVV10 in VASP. The learned potential PET-MAD ranked its faces and endings, and with D3 chose the arrangement, and but for magnetic metals and some other magnets set the film's thinning and inner displacements and each slab's far face, which DFT holds as they are. r²SCAN+rVV10 in our DFT code (PAW, 480 eV, dipole correction) relaxed up to 6 Å on each side of the interface, and the same atoms of each slab alone, for up to three pairs of endings. The values are those of the pair with the highest work of separation less the cost of its two cuts, which is the potential's less what the bare slabs gain in DFT. Band edges are those of the unstrained bulk crystals in HSE06, plus any spin–orbit shift from r²SCAN in VASP, lined up by the atoms' potentials in each slab's middle, and followed to the interface along any field there.", "check_against_measurements": {"summary": "The valence offsets were compared with published measurements on 103 pairs, whatever face was measured, and the conduction offsets on 40, many of them derived from measured gaps. They were 0.91 and 0.93 eV off (root mean square). Half of the valence offsets were within 0.38 eV, but 19 missed by over 1 eV, and the worst by 3.9 eV. Sorted afterwards, those with a face that is said to be made neutral by a partly filled plane, or with a warning of a field, did no better than predicting no change, and those with a gap of over 6 eV were about 1.2 eV off. The work and the dipole are unchecked. About a fifth of the library was added after this comparison: most of its magnets, ordered alloys and semimetals, every crystal of over 24 atoms, and those with Pr, Nd or a noble gas.", "properties": {"valence offset": {"bar": "missed, with a mean error in a change of 0.92 eV, against a bar of 0.35 and 1.76 for predicting no change", "least_change_taken_as_resolved": "0.95 eV"}, "conduction offset": {"bar": "missed, with a mean error in a change of 0.70 eV, against a bar of 0.35 and 1.42 for predicting no change", "least_change_taken_as_resolved": "0.95 eV"}}}, "warnings": ["Under this face, InGaSb₂'s ordered cell has planes with unlike shares of In and Ga, where a random alloy's are alike. So its bare levels and the values belong to this ordering and ending, and needn't be the alloy's.", "InGaSb₂ is a small ordered cell, which stands for a crystal whose mixed atoms are usually disordered. Its gap and band edges may differ from a random one's by a few tenths of an eV.", "Nothing tests how far the two crystals would react in time, or whether this interface could be grown. Other faces, endings or oxygen contents can give very different values."], "caution": "Some of these results are doubtful; see the notes after them.", "substrate": {"formula": "InGaSb2", "space_group": "P-4m2", "lattice_lengths_A": [4.445, 4.445, 6.388], "face": "(001)", "cells_in_the_ending": 2, "outer_planes_before_relaxing": "Ga, Sb₂ at 1.5 Å", "on_the_relaxed_bare_face": "each element's outermost atom lies at a depth of 0.0 Å for Sb, 0.0 Å for Ga and 1.8 Å for In", "hse06_gap_eV": 0.11, "r2scan_rvv10_gap_without_spin_orbit_coupling_eV": 0.06, "spin_orbit_coupling_included": true, "bare_ionisation_energy_eV": 4.37, "bare_electron_affinity_eV": 4.26}, "film": {"formula": "CsGeI3", "space_group": "R3m", "lattice_lengths_A": [8.339, 8.339, 10.515], "face": "(11-20)", "cells_in_the_ending": 1, "outer_planes_before_relaxing": "I, CsGeI at 2.1 Å (the cut goes through a plane of I₂, and leaves it partly filled, with I)", "on_the_relaxed_bare_face": "each element's outermost atom lies at a depth of 0.0 Å for I, 1.6 Å for Ge and 2.1 Å for Cs", "note": "The lattice lengths are the unstrained crystal's, and the bare levels the strained film's.", "hse06_gap_eV": 1.07, "r2scan_rvv10_gap_without_spin_orbit_coupling_eV": 0.84, "spin_orbit_coupling_included": true, "bare_ionisation_energy_eV": 5.16, "bare_electron_affinity_eV": 4.09}, "fit": "3 cells of CsGeI₃(11-20) on 8 of InGaSb₂(001), with [1-102] along [010], in 158.0 Å² and 218 atoms; the film is strained by +4.9% and −0.8% in the plane and −1.2% along its normal", "values": {"valence_offset_eV": -1.17, "conduction_offset_eV": -0.22, "work_of_separation_J_per_m2": 0.19, "shortest_distance_across_A": 2.9, "interface_dipole_eV": -0.39, "alignment": "a broken gap (type III), with the lower conduction edge in CsGeI₃ and the higher valence edge in InGaSb₂"}, "standard_errors": {"work_of_separation_J_per_m2": 0.01, "valence_offset_eV": 0.2, "conduction_offset_eV": 0.2, "interface_dipole_eV": 0.22, "shortest_distance_across_A": 0.1}, "definitions": {"valence_offset_eV": "The film's valence edge less the substrate's.", "conduction_offset_eV": "The film's conduction edge less the substrate's.", "work_of_separation_J_per_m2": "The energy to part the interface into two relaxed slabs, with the film still strained.", "shortest_distance_across_A": "The shortest distance between an atom of the substrate and one of the film.", "interface_dipole_eV": "How far joining raises the film's levels against the substrate's, from where a common vacuum level puts them.", "standard_errors": "Rough allowances for tied endings, a field in a slab, charge in r²SCAN's bands or a semimetal's gap on the k-mesh. They aren't statistical, and leave out the method's own error."}, "search": ["the learned potential PET-MAD, with D3's dispersion, relaxed 32 placings of 2 pairs of endings, and has a work of separation of 0.18 J/m² for this one", "InGaSb₂(001) is made neutral by a partly filled outer plane, and ends, before relaxing and in 2 cells of its face, in Ga, Sb₂ at 1.5 Å", "CsGeI₃ ends, before relaxing and in one cell of its face, in I, CsGeI at 2.1 Å (the cut goes through a plane of I₂, and leaves it partly filled, with I)", "InGaSb₂'s indices are on its ordered cell's axes, and its (001) is the (100) face of its parent zincblende"], "other_endings": ["in the same DFT with InGaSb₂ ending in In, Sb₂ at 1.7 Å, which ranks 0.01 J/m² behind: valence offset −1.26 eV, conduction offset −0.31 eV, dipole −0.22 eV and work of separation 0.22 J/m², with a bare ionisation energy of 4.12 eV for InGaSb₂ and I–In nearest across (its joined cell's furthest atom, of In, moved 1.37 Å; less sure, for charge in r²SCAN's own bands, a rearranged joined cell and a rearranged bare slab)", "another pair of endings ties with the first, in this ranking or in the potential's alone, so its values could have come first"], "bonding": "shortest distance across 2.90 Å (I–Ga, the film's atom first); contacts within 1.17 times their covalent radii and 0.7 Å of both atoms' shortest: I–Ga 0.6 per nm² at 2.90 Å, Cs–Sb 1.3 per nm² at 4.41 Å", "structure": {"cell_A": [[0.0, 8.889, 0.0], [-17.779, 0.0, 0.0], [0.0, 0.0, 64.0]], "symbols": "Ga Sb Sb In In Sb Sb Ga Ga Sb Sb In In Sb Sb Ga Ga Sb Sb In In Sb Sb Ga Ga Sb Sb In In Sb Sb Ga Ga Sb Sb In In Sb Sb Ga Ga Sb Sb In In Sb Sb Ga Ga Sb Sb In In Sb Sb Ga Ga Sb Sb In In Sb Sb Ga Ga Sb Sb In In Sb Sb Ga Ga Sb Sb In In Sb Sb Ga Ga Sb Sb In In Sb Sb Ga Ga Sb Sb In In Sb Sb Ga Ga Sb Sb In In Sb Sb Ga Ga Sb Sb In In Sb Sb Ga Ga Sb Sb In In Sb Sb Ga Ga Sb Sb In In Sb Sb Ga I Cs Ge I I I Cs Ge I I I Cs Ge I I I Cs Ge I I I Cs Ge I I I Cs Ge I I I Cs Ge I I I Cs Ge I I I Cs Ge I I I Cs Ge I I I Cs Ge I I I Cs Ge I I I Cs Ge I I I Cs Ge I I I Cs Ge I I I Cs Ge I I I Cs Ge I I I Cs Ge I I", "substrate_atoms": 128, "positions_from_the_learned_potential_A": [[-11.11, 6.67, 7.34], [-6.67, 4.73, 7.35], [-11.11, 4.17, 7.35], [-8.89, 0.0, 9.14], [-8.89, 4.45, 9.14], [-8.89, 6.67, 10.87], [-8.88, 2.23, 10.87], [-11.11, 6.67, 12.34], [-11.11, 2.22, 12.34], [-6.67, 4.44, 13.83], [-11.11, 4.44, 13.83], [-8.89, 0.0, 15.53], [-8.89, 4.44, 15.53], [-8.89, 6.67, 17.24], [-8.89, 2.22, 17.24], [-11.11, 6.67, 18.73], [-11.11, 2.22, 18.73], [-6.67, 4.44, 20.21], [-11.11, 4.44, 20.21], [-8.89, 0.0, 21.92], [-8.89, 4.44, 21.92], [-8.89, 6.67, 23.63], [-8.89, 2.22, 23.63], [-11.11, 6.67, 25.12], [-11.11, 2.22, 25.12], [-6.68, 4.45, 26.6], [-11.11, 4.43, 26.59], [-8.92, 0.05, 28.23], [-8.91, 4.38, 28.35], [-9.26, 6.73, 29.96], [-8.61, 2.15, 30.08], [-11.11, 2.13, 30.68], [-15.55, 2.22, 7.34], [-11.11, 0.28, 7.35], [-15.55, 8.61, 7.35], [-13.33, 4.45, 9.14], [-13.33, 0.0, 9.14], [-13.34, 2.23, 10.87], [-13.33, 6.67, 10.87], [-15.56, 2.22, 12.34], [-15.56, 6.67, 12.34], [-11.11, 0.0, 13.83], [-15.56, 0.0, 13.83], [-13.33, 4.44, 15.53], [-13.33, 0.0, 15.53], [-13.33, 2.22, 17.24], [-13.33, 6.67, 17.24], [-15.56, 2.22, 18.73], [-15.56, 6.67, 18.73], [-11.11, 0.0, 20.21], [-15.56, 0.0, 20.21], [-13.33, 4.44, 21.92], [-13.33, 0.0, 21.92], [-13.33, 2.22, 23.63], [-13.33, 6.67, 23.63], [-15.56, 2.22, 25.12], [-15.56, 6.67, 25.12], [-11.12, 0.01, 26.53], [-15.56, 8.88, 26.57], [-13.31, 4.39, 28.36], [-13.31, 0.03, 28.25], [-13.61, 2.14, 30.08], [-12.95, 6.72, 29.98], [-15.46, 6.56, 30.25], [-2.22, 6.67, 7.34], [-15.55, 4.73, 7.35], [-2.22, 4.17, 7.35], [-17.78, 0.0, 9.14], [-0.0, 4.45, 9.14], [-0.0, 6.67, 10.87], [-17.77, 2.23, 10.87], [-2.22, 6.67, 12.34], [-2.22, 2.22, 12.34], [-15.56, 4.44, 13.83], [-2.22, 4.44, 13.83], [0.0, 0.0, 15.53], [0.0, 4.44, 15.53], [0.0, 6.67, 17.24], [0.0, 2.22, 17.24], [-2.22, 6.67, 18.73], [-2.22, 2.22, 18.73], [-15.56, 4.44, 20.21], [-2.22, 4.44, 20.21], [0.0, 0.0, 21.92], [0.0, 4.44, 21.92], [0.0, 6.67, 23.63], [0.0, 2.22, 23.63], [-2.22, 6.67, 25.12], [-2.22, 2.22, 25.12], [-15.54, 4.45, 26.6], [-2.22, 4.45, 26.6], [-17.76, 0.01, 28.32], [-17.76, 4.43, 28.35], [-0.2, 6.69, 30.11], [-17.48, 2.19, 30.09], [-2.23, 2.4, 30.32], [-6.67, 2.22, 7.34], [-2.22, 0.28, 7.35], [-6.66, 8.61, 7.35], [-4.44, 4.45, 9.14], [-4.44, 0.0, 9.14], [-4.45, 2.23, 10.87], [-4.44, 6.67, 10.87], [-6.67, 2.22, 12.34], [-6.67, 6.67, 12.34], [-2.22, 0.0, 13.83], [-6.67, 0.0, 13.83], [-4.44, 4.44, 15.53], [-4.44, 0.0, 15.53], [-4.44, 2.22, 17.24], [-4.44, 6.67, 17.24], [-6.67, 2.22, 18.73], [-6.67, 6.67, 18.73], [-2.22, 0.0, 20.21], [-6.67, 0.0, 20.21], [-4.44, 4.44, 21.92], [-4.44, 0.0, 21.92], [-4.44, 2.22, 23.63], [-4.44, 6.67, 23.63], [-6.67, 2.22, 25.12], [-6.67, 6.67, 25.12], [-2.21, 8.89, 26.59], [-6.66, 8.88, 26.57], [-4.45, 4.43, 28.34], [-4.45, 0.03, 28.3], [-4.76, 2.2, 30.08], [-4.23, 6.7, 30.1], [-6.76, 6.63, 30.11], [-2.36, 0.05, 56.66], [-5.28, 1.46, 54.53], [-2.38, 6.75, 55.05], [-5.12, 6.23, 54.97], [-2.25, 8.12, 52.67], [-2.28, 3.74, 52.86], [-5.2, 6.11, 50.71], [-2.35, 1.98, 50.72], [-5.18, 1.64, 50.72], [-2.23, 3.81, 48.68], [-2.24, 8.25, 48.64], [-5.2, 1.66, 46.6], [-2.35, 6.43, 46.6], [-5.18, 6.09, 46.6], [-2.23, 8.25, 44.56], [-2.24, 3.81, 44.52], [-5.2, 6.11, 42.48], [-2.35, 1.98, 42.48], [-5.18, 1.64, 42.48], [-2.23, 3.81, 40.44], [-2.24, 8.25, 40.4], [-5.2, 1.66, 38.36], [-2.35, 6.43, 38.36], [-5.18, 6.09, 38.36], [-2.27, 8.44, 36.4], [-2.23, 3.73, 36.39], [-4.94, 6.48, 34.57], [-2.29, 2.14, 34.22], [-5.16, 1.61, 34.3], [-2.26, 4.33, 32.54], [-8.29, 0.05, 56.66], [-11.21, 1.46, 54.53], [-8.31, 6.75, 55.05], [-11.04, 6.23, 54.97], [-8.18, 8.12, 52.67], [-8.2, 3.74, 52.86], [-11.13, 6.11, 50.71], [-8.28, 1.98, 50.72], [-11.1, 1.64, 50.72], [-8.16, 3.81, 48.68], [-8.16, 8.25, 48.64], [-11.13, 1.66, 46.6], [-8.28, 6.43, 46.6], [-11.1, 6.09, 46.6], [-8.16, 8.25, 44.56], [-8.16, 3.81, 44.52], [-11.13, 6.11, 42.48], [-8.28, 1.98, 42.48], [-11.1, 1.64, 42.48], [-8.16, 3.81, 40.44], [-8.16, 8.25, 40.4], [-11.13, 1.66, 38.36], [-8.28, 6.43, 38.36], [-11.1, 6.09, 38.36], [-8.26, 8.17, 36.16], [-8.27, 3.5, 36.34], [-11.15, 6.13, 34.24], [-7.92, 2.34, 33.87], [-11.1, 2.2, 33.46], [-7.58, 4.77, 32.71], [-14.21, 0.05, 56.66], [-17.14, 1.46, 54.53], [-14.24, 6.75, 55.05], [-16.97, 6.23, 54.97], [-14.1, 8.12, 52.67], [-14.13, 3.74, 52.86], [-17.06, 6.11, 50.71], [-14.21, 1.98, 50.72], [-17.03, 1.64, 50.72], [-14.09, 3.81, 48.68], [-14.09, 8.25, 48.64], [-17.06, 1.66, 46.6], [-14.21, 6.43, 46.6], [-17.03, 6.09, 46.6], [-14.09, 8.25, 44.56], [-14.09, 3.81, 44.52], [-17.06, 6.11, 42.48], [-14.21, 1.98, 42.48], [-17.03, 1.64, 42.48], [-14.09, 3.81, 40.44], [-14.09, 8.25, 40.4], [-17.06, 1.66, 38.36], [-14.21, 6.43, 38.36], [-17.03, 6.09, 38.36], [-14.08, 8.16, 36.17], [-14.0, 3.51, 36.3], [-17.39, 6.5, 34.59], [-14.43, 2.32, 33.85], [-17.1, 1.57, 34.29], [-14.8, 4.77, 32.68]], "relaxed_positions_A": [[-11.11, 6.67, 7.34], [-6.67, 4.73, 7.35], [-11.11, 4.17, 7.35], [-8.89, 0.0, 9.14], [-8.89, 4.45, 9.14], [-8.89, 6.67, 10.87], [-8.88, 2.23, 10.87], [-11.11, 6.67, 12.34], [-11.11, 2.22, 12.34], [-6.67, 4.44, 13.83], [-11.11, 4.44, 13.83], [-8.89, 0.0, 15.53], [-8.89, 4.44, 15.53], [-8.89, 6.67, 17.24], [-8.89, 2.22, 17.24], [-11.11, 6.67, 18.73], [-11.11, 2.22, 18.73], [-6.67, 4.44, 20.21], [-11.11, 4.44, 20.21], [-8.89, 0.0, 21.92], [-8.89, 4.44, 21.92], [-8.89, 6.67, 23.63], [-8.89, 2.22, 23.63], [-11.11, 6.67, 25.12], [-11.11, 2.22, 25.12], [-6.68, 4.45, 26.63], [-11.11, 4.43, 26.63], [-8.92, 0.05, 28.22], [-8.9, 4.39, 28.38], [-9.27, 6.76, 30.01], [-8.59, 2.13, 30.12], [-11.11, 2.1, 30.63], [-15.55, 2.22, 7.34], [-11.11, 0.28, 7.35], [-15.55, 8.61, 7.35], [-13.33, 4.45, 9.14], [-13.33, 0.0, 9.14], [-13.34, 2.23, 10.87], [-13.33, 6.67, 10.87], [-15.56, 2.22, 12.34], [-15.56, 6.67, 12.34], [-11.11, 0.0, 13.83], [-15.56, 0.0, 13.83], [-13.33, 4.44, 15.53], [-13.33, 0.0, 15.53], [-13.33, 2.22, 17.24], [-13.33, 6.67, 17.24], [-15.56, 2.22, 18.73], [-15.56, 6.67, 18.73], [-11.11, 0.0, 20.21], [-15.56, 0.0, 20.21], [-13.33, 4.44, 21.92], [-13.33, 0.0, 21.92], [-13.33, 2.22, 23.63], [-13.33, 6.67, 23.63], [-15.56, 2.22, 25.12], [-15.56, 6.67, 25.12], [-11.12, 0.02, 26.53], [-15.56, 8.88, 26.58], [-13.32, 4.38, 28.38], [-13.31, 0.04, 28.24], [-13.63, 2.12, 30.14], [-12.96, 6.74, 30.03], [-15.48, 6.69, 30.15], [-2.22, 6.67, 7.34], [-15.55, 4.73, 7.35], [-2.22, 4.17, 7.35], [-17.78, 0.0, 9.14], [0.0, 4.45, 9.14], [-0.0, 6.67, 10.87], [-17.77, 2.23, 10.87], [-2.22, 6.67, 12.34], [-2.22, 2.22, 12.34], [-15.56, 4.44, 13.83], [-2.22, 4.44, 13.83], [0.0, 0.0, 15.53], [0.0, 4.44, 15.53], [0.0, 6.67, 17.24], [0.0, 2.22, 17.24], [-2.22, 6.67, 18.73], [-2.22, 2.22, 18.73], [-15.56, 4.44, 20.21], [-2.22, 4.44, 20.21], [0.0, 0.0, 21.92], [0.0, 4.44, 21.92], [0.0, 6.67, 23.63], [0.0, 2.22, 23.63], [-2.22, 6.67, 25.12], [-2.22, 2.22, 25.12], [-15.54, 4.45, 26.63], [-2.22, 4.45, 26.62], [-17.77, 0.05, 28.3], [-17.78, 4.44, 28.35], [-0.22, 6.72, 30.13], [-17.47, 2.2, 30.13], [-2.23, 2.34, 30.28], [-6.67, 2.22, 7.34], [-2.22, 0.28, 7.35], [-6.66, 8.61, 7.35], [-4.44, 4.45, 9.14], [-4.44, 0.0, 9.14], [-4.45, 2.23, 10.87], [-4.44, 6.67, 10.87], [-6.67, 2.22, 12.34], [-6.67, 6.67, 12.34], [-2.22, 0.0, 13.83], [-6.67, 0.0, 13.83], [-4.44, 4.44, 15.53], [-4.44, 0.0, 15.53], [-4.44, 2.22, 17.24], [-4.44, 6.67, 17.24], [-6.67, 2.22, 18.73], [-6.67, 6.67, 18.73], [-2.22, 0.0, 20.21], [-6.67, 0.0, 20.21], [-4.44, 4.44, 21.92], [-4.44, 0.0, 21.92], [-4.44, 2.22, 23.63], [-4.44, 6.67, 23.63], [-6.67, 2.22, 25.12], [-6.67, 6.67, 25.12], [-2.22, 8.89, 26.6], [-6.66, 8.89, 26.57], [-4.45, 4.44, 28.35], [-4.45, 0.05, 28.29], [-4.76, 2.2, 30.12], [-4.24, 6.73, 30.12], [-6.76, 6.71, 30.12], [-2.35, 0.01, 56.6], [-5.27, 1.41, 54.47], [-2.37, 6.7, 54.99], [-5.11, 6.19, 54.91], [-2.24, 8.07, 52.61], [-2.27, 3.69, 52.8], [-5.19, 6.06, 50.65], [-2.34, 1.94, 50.66], [-5.17, 1.6, 50.66], [-2.22, 3.76, 48.61], [-2.23, 8.2, 48.58], [-5.19, 1.62, 46.53], [-2.34, 6.38, 46.54], [-5.17, 6.04, 46.54], [-2.22, 8.2, 44.5], [-2.23, 3.76, 44.46], [-5.19, 6.06, 42.41], [-2.34, 1.94, 42.42], [-5.17, 1.6, 42.42], [-2.22, 3.76, 40.38], [-2.23, 8.2, 40.34], [-5.19, 1.62, 38.3], [-2.34, 6.38, 38.3], [-5.17, 6.04, 38.3], [-2.27, 8.35, 36.35], [-2.22, 3.68, 36.37], [-4.99, 6.49, 34.47], [-2.3, 2.19, 34.12], [-5.16, 1.64, 34.28], [-2.27, 4.42, 32.55], [-8.28, 0.01, 56.6], [-11.2, 1.41, 54.47], [-8.3, 6.7, 54.99], [-11.03, 6.19, 54.91], [-8.16, 8.07, 52.61], [-8.19, 3.69, 52.8], [-11.12, 6.06, 50.65], [-8.27, 1.94, 50.66], [-11.09, 1.6, 50.66], [-8.15, 3.76, 48.61], [-8.15, 8.2, 48.58], [-11.12, 1.62, 46.53], [-8.27, 6.38, 46.54], [-11.09, 6.04, 46.54], [-8.15, 8.2, 44.5], [-8.15, 3.76, 44.46], [-11.12, 6.06, 42.41], [-8.27, 1.94, 42.42], [-11.09, 1.6, 42.42], [-8.15, 3.76, 40.38], [-8.15, 8.2, 40.34], [-11.12, 1.62, 38.3], [-8.27, 6.38, 38.3], [-11.09, 6.04, 38.3], [-8.25, 8.13, 36.16], [-8.27, 3.46, 36.37], [-11.18, 6.06, 34.22], [-8.01, 2.31, 33.88], [-11.08, 2.1, 33.53], [-7.72, 4.73, 32.75], [-14.2, 0.01, 56.6], [-17.13, 1.41, 54.47], [-14.23, 6.7, 54.99], [-16.96, 6.19, 54.91], [-14.09, 8.07, 52.61], [-14.12, 3.69, 52.8], [-17.04, 6.06, 50.65], [-14.2, 1.94, 50.66], [-17.02, 1.6, 50.66], [-14.08, 3.76, 48.61], [-14.08, 8.2, 48.58], [-17.04, 1.62, 46.53], [-14.2, 6.38, 46.54], [-17.02, 6.04, 46.54], [-14.08, 8.2, 44.5], [-14.08, 3.76, 44.46], [-17.04, 6.06, 42.41], [-14.2, 1.94, 42.42], [-17.02, 1.6, 42.42], [-14.08, 3.76, 40.38], [-14.08, 8.2, 40.34], [-17.04, 1.62, 38.3], [-14.2, 6.38, 38.3], [-17.02, 6.04, 38.3], [-14.07, 8.13, 36.17], [-13.98, 3.47, 36.36], [-17.33, 6.49, 34.48], [-14.34, 2.29, 33.9], [-17.06, 1.6, 34.28], [-14.64, 4.71, 32.73]], "largest_force_eV_per_A": 0.039}, "notes_on_the_results": {"warnings": ["InGaSb₂'s bare levels, and so the dipole, are those of its partly filled plane, and may be far from a real surface's. So may the line-up, where the crystals hardly bond.", "r²SCAN inverts InGaSb₂'s bands, at least with spin–orbit coupling, so its shifts are those of its p and s levels at Γ, which were told apart once beforehand. Its edges are less sure for that.", "CsGeI₃'s bare levels, and so the dipole, are those of its partly filled plane, and may be far from a real surface's. So may the line-up, where the crystals hardly bond.", "In r²SCAN's narrower gaps the two crystals' bands overlap, so charge that passes between them may make the offsets too small.", "The joined cell has rearranged, moving an atom of Ga in InGaSb₂ by 1.4 Å and an atom of I in CsGeI₃ by 1.3 Å, and another search could end elsewhere.", "Alone, the slab of InGaSb₂ has rearranged, moving an atom of Ga by 1.4 Å, much as in the joined cell. Its bare levels are that slab's, and the work is measured against it."]}, "run_times": ["structure search with the learned potential PET-MAD and D3 (218 atoms): 391 s on 16 vCPUs (Intel Xeon).", "r²SCAN+rVV10 potentials and edges of a bulk crystal in our DFT code, 2 runs (4 to 5 atoms): 4 to 18 s each on 16 vCPUs (AMD EPYC).", "HSE06 band edges of a bulk crystal in our DFT code, 2 runs (4 to 5 atoms): 6 to 12 s each on 16 vCPUs (AMD EPYC).", "r²SCAN+rVV10 relaxation of a slab in our DFT code, 2 runs (218 atoms): 1,120 to 2,572 s each on 60 vCPUs (Intel Xeon).", "r²SCAN+rVV10 single point of a slab in our DFT code, 2 runs (218 atoms): 661 to 745 s each on 60 vCPUs (Intel Xeon).", "r²SCAN+rVV10 relaxation of a slab in our DFT code, 3 runs (90 to 128 atoms): 234 to 395 s each on 16 vCPUs (Intel Xeon).", "r²SCAN+rVV10 single point of a slab in our DFT code, 3 runs (90 to 128 atoms): 218 to 401 s each on 16 vCPUs (Intel Xeon).", "r²SCAN+rVV10 relaxation of a slab in our DFT code, with no result as it stopped with an error, 4 runs: 366 to 525 s each on 16 vCPUs (Intel Xeon)."]}